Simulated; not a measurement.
{"series": "Paramagnetic pairs with an interstitial H in zinc-blende InP, at the charge +1", "what_changes": "its partner (a small v is a vacancy)", "about": "These values are gathered from the members' own records, and the series may have further members that aren't given here. A pair of members is compared in the methods that have both. The methods disagree on it if two put it in opposite orders, each by more than any stated margin, and it's otherwise too close to tell if one is within that margin. Signs are counted likewise. A percentage is null where the mean size is within the margin. Agreement between methods doesn't show that they're right.", "quantities": [{"quantity": "the principal hyperfine coupling of ¹¹⁵In, for the shell and along the axis where it's largest in HSE06, in MHz", "methods_and_checks": ["These are calculated by DFT in VASP, in HSE06, a dielectric-dependent PBE0, r²SCAN and PBEsol, all at HSE06's static structure, with no spin–orbit coupling. Even in the hybrids, a small isotropic part can be off by tens of per cent or more for that reason, as each record's tests on radicals show. Each cell has one k-point. For the same spin density a coupling goes as 1/S. Against measured couplings, HSE06's median error in size was 7% for nuclei other than transition-metal guests' own, which passed our check, and 39% for those, which missed it: d³ and d⁵ ions were too small, and the d⁷ and d⁸ ions of Co, Ni and Cu too large."], "members": [{"member": "O_P, S = 1/2", "note": "never the lowest charge", "HSE06": 1475.0, "DD-PBE0": 1287.0, "r²SCAN": 1445.0, "PBEsol": 1085.0}, {"member": "Si_In, S = 1/2", "note": "never the lowest charge", "HSE06": 130.0, "DD-PBE0": 136.0, "r²SCAN": 141.0, "PBEsol": 146.0}, {"member": "Sn_In, S = 1/2", "note": "never the lowest charge", "HSE06": 75.3, "DD-PBE0": 72.6, "r²SCAN": 71.5, "PBEsol": 74.3}, {"member": "v_In, S = 1/2", "note": "has opposed spins; perhaps not the lowest state", "HSE06": -122.0}, {"member": "v_P, S = 1/2", "note": "never the lowest charge", "HSE06": 2907.0, "DD-PBE0": 2714.0, "r²SCAN": 2905.0, "PBEsol": 2492.0}]}, {"quantity": "the principal hyperfine coupling of ³¹P, for the shell and along the axis where it's largest in HSE06, in MHz", "methods_and_checks": ["These are calculated by DFT in VASP, in HSE06, a dielectric-dependent PBE0, r²SCAN and PBEsol, all at HSE06's static structure, with no spin–orbit coupling. Even in the hybrids, a small isotropic part can be off by tens of per cent or more for that reason, as each record's tests on radicals show. Each cell has one k-point. For the same spin density a coupling goes as 1/S. Against measured couplings, HSE06's median error in size was 7% for nuclei other than transition-metal guests' own, which passed our check, and 39% for those, which missed it: d³ and d⁵ ions were too small, and the d⁷ and d⁸ ions of Co, Ni and Cu too large."], "members": [{"member": "O_P, S = 1/2", "note": "never the lowest charge", "HSE06": 98.2, "DD-PBE0": 88.1, "PBEsol": 76.6}, {"member": "Si_In, S = 1/2", "note": "never the lowest charge", "HSE06": 594.0, "DD-PBE0": 542.0, "r²SCAN": 605.0, "PBEsol": 514.0}, {"member": "Sn_In, S = 1/2", "note": "never the lowest charge", "HSE06": 388.0, "DD-PBE0": 367.0, "r²SCAN": 418.0, "PBEsol": 335.0}, {"member": "v_In, S = 1/2", "note": "has opposed spins; perhaps not the lowest state", "HSE06": 648.0}, {"member": "v_P, S = 1/2", "note": "never the lowest charge", "HSE06": 171.0, "DD-PBE0": 163.0, "r²SCAN": 179.0, "PBEsol": 155.0}]}]}